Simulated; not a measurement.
{"series": "Pairs of a vacancy of F with a defect on a site of Ca in fluorite-type CaF2, at the charge 0", "what_changes": "the partner", "about": "These values are gathered from the members' own records, and the series may have further members that aren't given here. A pair of members is compared in the methods that have both. The methods disagree on it if two put it in opposite orders, each by more than any stated margin, and it's otherwise too close to tell if one is within that margin. Signs are counted likewise. A percentage is null where the mean size is within the margin. Agreement between methods doesn't show that they're right.", "quantities": [{"quantity": "the relaxation volume, in Å³", "methods_and_checks": ["Plane-wave PAW DFT, from supercells' stresses, with each method on its own lattice. Against measurements, and as a share of their mean size, HSE06 missed the volumes of 12 dopants in Si, Ge, GaAs and diamond by 20% on average, the pressure shifts of 16 levels in Si, Ge, GaAs and InP by 19%, and the traceless dipoles of 6 defects in Si and diamond by 26%, with every clear sign right. Most of those levels' shifts are largely the band's own. No other host was checked, and so no oxide or nitride."], "members": [{"member": "La on a site of Ca", "HSE06": 13.4, "DD-r²SCAN": 13.7, "r²SCAN": 13.4}, {"member": "Na on a site of Ca", "HSE06": 0.0, "DD-r²SCAN": -0.6, "r²SCAN": -0.6}, {"member": "Y on a site of Ca", "HSE06": 2.8, "DD-r²SCAN": 3.1, "r²SCAN": 3.1}, {"member": "a vacancy of Ca", "HSE06": 5.9, "DD-r²SCAN": 5.8, "r²SCAN": 3.9}], "agreement": {"margin": 0.7, "all methods": {"on_each_member's_sign": {"agree": 3, "disagree": 0, "too_close_to_tell": 1}, "on_each_pair's_order": {"agree": 6, "disagree": 0}}, "DD-r²SCAN against HSE06": {"on_each_member's_sign": {"agree": 3, "disagree": 0, "too_close_to_tell": 1}, "on_each_pair's_order": {"agree": 6, "disagree": 0}, "mean_difference": -0.025, "mean_absolute_difference_as_percent_of_the_mean_size": 5.9, "mean_absolute_difference_in_changes_between_members_as_percent_of_their_mean_size": 7.2}, "r²SCAN against HSE06": {"on_each_member's_sign": {"agree": 3, "disagree": 0, "too_close_to_tell": 1}, "on_each_pair's_order": {"agree": 6, "disagree": 0}, "mean_difference": -0.575, "mean_absolute_difference_as_percent_of_the_mean_size": 13.1, "mean_absolute_difference_in_changes_between_members_as_percent_of_their_mean_size": 17.3}}}]}